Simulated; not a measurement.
{"reaction": "Nb((CH3)3CN)(N(CH3)2)3 + OH → Nb((CH3)3CN)(CH3NCH2)(N(CH3)2)2 + H2O", "what": "Abstraction in the gas: OH takes H from C.", "abbreviations": {"(CH3)3CN": "tert-butylimido, bound by N"}, "about": "One reaction of two uncharged molecules in the gas. The first is a precursor for atomic layer or chemical vapour deposition, a fragment of one or the product of its earlier exchanges, and the other a co-reactant, etchant, by-product or radical that it may meet. Such reactions run where doses overlap, and are only analogues of those on a surface. The reaction was listed by rule, so the same pair may react faster in another way, and its molecules may never have been made. Each is taken as a monomer, though some, such as BH3 and many of Al's, dimerise. Formulas show which atoms are joined, and no multiple bonds.", "method": {"program": "PySCF 2.15.1, in Gaussian basis sets with density fitting. Elements beyond Kr have scalar-relativistic core potentials, and lighter ones no relativity.", "search": "The learned potential OrbMol-v2 searched each molecule's shapes, conformers and spins. It sought the path from random guesses with the bonds half made, and by drawing the free molecules together, and followed each saddle down on both sides. Isomers of one complex are taken to interconvert freely.", "structures": "The lowest few forms of each molecule and the lowest path's saddles were relaxed in ωB97X-D3(BJ), in def2-TZVP with def2-SVP on C and H. So were that path's intermediates, and the reactants' complex and the deepest one where the potential binds them by over 34 kJ/mol, in one whole spin. That functional also gave the harmonic vibrations (by finite differences), the dipoles, the Mayer bond orders and the Hirshfeld charges, whose free atoms are spherical, spin-restricted Hartree–Fock ones.", "energies": "Single points on those structures in def2-TZVPD, with no counterpoise correction. ωB97M-V is the main method, and each molecule has the spin that is lowest in it. Open shells are unrestricted, and so is a singlet saddle, pair's complex or molecule with a partly filled d shell, where ωB97X-D3(BJ) finds that lower. Those states were tested for stability only in that functional, from which the others start. The d⁰ molecules of Cr, Ru and Os were tested too, unless a doubt says otherwise, but are taken as open shells only where all four functionals prefer that by 8 kJ/mol or more, since exact exchange favours it. Other singlet molecules are restricted and untested. r²SCAN has no exact exchange, and usually puts barriers too low. Spin–orbit coupling is left out, but for the levels of free O, OH and halogen atoms, which are from separate first-order PBE0 runs in our DFT code.", "thermal_terms": "Ideal gases at 1 bar, of rigid rotors with unscaled harmonic vibrations, each in one conformer. The entropy of modes under about 100 cm⁻¹ is damped by Grimme's formula. All the methods share these terms.", "rates": "Transition-state theory from the free reactants over each saddle, with Eckart's tunnelling. That is in series with their meeting, as hard spheres 5 Å across, and with the products' parting, by detailed balance with such a meeting (or for a single product, with its falling apart at kT/h). They're forward rates, in the limit of high pressure, with any complex in a steady state. An error of 10 kJ/mol changes one eightfold at 300 °C. The shared entropies' error can be tenfold too, and isn't in the spread."}, "known_errors": ["Against measurements on small molecules, ωB97M-V missed three of our five marks. Its reaction enthalpies are off by 7 kJ/mol on average (8%) in 27 cases with no transition metal, which passed, and by 20 (24%) in 14 with one, which missed. Its 16 rates of abstraction are off threefold on average, which passed. Its 12 other rates are off twentyfold, and their changes between like cases by 106%, which missed. The worst are its only two of transition metals: Ti(NMe2)4 with NH3 is ten million times too slow, for no known reason, and Fe(CO)4 with H2, which changes spin, 20,000 times too fast. Its 20 activation energies are off by 7 kJ/mol (42%), which missed. In that order CCSD(T), which lacks that Ti case, is off by 6%, 16%, elevenfold, eightfold and 21%. Four more cases have no calculated rate. Nearly all the rates are of silanes and germanes, and none is of Mo, W, Ru, Rh or Ir, nor of an exchange between centres, a silylation, an addition to an oxo or a transfer of O.", "In 47 random cases with a rate, most of them small, a separate search from other random starts gave one over ten times higher in 1 (2%), by 300,000 times, and over ten times lower in 2.", "DFT refines only the potential's lowest saddle for a stage, unless that fails. "], "molecules": {"Nb((CH3)3CN)(N(CH3)2)3": {"spin": "singlet", "reacting_bonds": ["C–H 1.11 Å, order 0.95"], "charges_e": ["Nb +0.78", "C -0.07"], "dipole_D": 0.88, "symmetry_number": 3}, "OH": {"spin": "doublet", "dipole_D": 1.75, "symmetry_number": 1}, "Nb((CH3)3CN)(CH3NCH2)(N(CH3)2)2": {"spin": "doublet", "charges_e": ["Nb +0.78"], "dipole_D": 0.66, "symmetry_number": 1}, "H2O": {"spin": "singlet", "reacting_bonds": ["O–H 0.96 Å, order 1.00"], "dipole_D": 2.05, "symmetry_number": 2}}, "reaction_enthalpy_at_298_K_kJ_mol": {"ωB97M-V": -120.2, "PW6B95-D3(BJ)": -123.1, "PBE0-D3(BJ)": -121.4, "r²SCAN-D4": -125.9, "range": "5.7 kJ/mol, 5% of their mean size", "signs": "agree"}, "of_which_zero_point_kJ_mol": -4.9, "reaction_entropy_at_298_K_J_mol_K": 30.7, "ωB97M-V_reaction_free_energy_at_1_bar_kJ_mol": {"100 °C": -131.4, "200 °C": -134.2, "300 °C": -137.0, "400 °C": -139.8}, "paths": [{"whole_spin": "doublet", "tries": 88, "path": "The lowest found. A lower one may exist.", "stages": [{"no_barrier": "On the potential the free reactants can fall together into the products' complex with no barrier. ωB97X-D3(BJ) single points at 19 places on that approach, from +9 to -129 kJ/mol over those molecules in their lowest spins, show none over 4 kJ/mol, though one between two of them wouldn't show, and that functional and basis tend to bind more than ωB97M-V does."}], "lowest_complexes_found": [{"what": "the reactants' complex", "enthalpy_over_the_free_reactants_at_298_K_kJ_mol": {"ωB97M-V": -200.2, "PW6B95-D3(BJ)": -204.9, "PBE0-D3(BJ)": -200.6, "r²SCAN-D4": -223.2, "range": "23.0 kJ/mol, 11% of their mean size", "signs": "agree"}, "entropy_at_298_K_J_mol_K": -132.9, "parting": ["C–H 1.10 Å, order 0.95"], "forming": ["O–H 2.26 Å, order 0.00"], "other_bonds_between_the_two": ["Nb–O 1.99 Å, order 0.92"], "charge_on_the_first_reactants_atoms_e": 0.27, "spin_on_them": 1.0}]}], "rates": {"no_saddle": "The methods enter only by the reaction's free energy, so their agreement says nothing of the rate's error.", "°C": [100, 200, 300, 400], "log10_rate_constant_cm3_per_molecule_and_s": {"hard spheres": [-9.3, -9.2, -9.2, -9.1]}, "ωB97M-V_log10_chance_per_collision": [0.0, 0.0, 0.0, 0.0], "ωB97M-V_limited_at_300_°C_by": "the reactants' meeting, so this is only a ceiling, and the need to line up can make the real rate far lower"}, "run_times": ["search over shapes, conformers and spins, with the learned potential OrbMol-v2, 2 runs (41 to 42 atoms): 233 to 345 s each on 16 vCPUs (AMD EPYC).", "ωB97X-D3(BJ) relaxations and vibrations, and single points in four functionals, in PySCF, 2 runs (41 to 42 atoms): 6,938 to 8,097 s each on 32 vCPUs (AMD EPYC).", "search over shapes, conformers and spins, with the learned potential OrbMol-v2, 2 runs (2 to 3 atoms): 9 to 13 s each on 4 vCPUs (Intel Xeon).", "ωB97X-D3(BJ) relaxations and vibrations, and single points in four functionals, in PySCF, 2 runs (2 to 3 atoms): 7 to 18 s each on 4 vCPUs (AMD EPYC).", "search for a reaction's path, with the learned potential OrbMol-v2 (44 atoms): 2,911 s on 16 vCPUs (AMD EPYC).", "ωB97X-D3(BJ) single points along a path, in PySCF (44 atoms): 5,291 s on 32 vCPUs (AMD EPYC).", "ωB97X-D3(BJ) relaxation of a complex, its vibrations, and single points in four functionals, in PySCF (44 atoms): 16,359 s on 32 vCPUs (Intel Xeon)."]}